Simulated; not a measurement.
{"series": "The ideal strength of wurtzite crystals in shear on (1 0 -1 0) along [0 0 0 1]", "what_changes": "the crystal", "about": "These values are gathered from the members' own records, and the series may have further members that aren't given here. A pair of members is compared in the methods that have both. The methods disagree on it if two put it in opposite orders, each by more than any stated margin, and it's otherwise too close to tell if one is within that margin. Signs are counted likewise. A percentage is null where the mean size is within the margin. Agreement between methods doesn't show that they're right.", "quantities": [{"quantity": "the peak stress, in GPa", "methods_and_checks": ["The ideal strength is the first peak of the true stress against the engineering strain, along a path that keeps the cell's periodicity and the symmetry that the load leaves. It is an upper bound for a crystal with no defects, and real ones usually fail far below it. Each functional followed its own path in VASP 6.6.1 (a patched build), but any value of HSE06's is an estimate from a single point. On the cases calculated so far, the main method missed its check against published measurements, most of them taken from abstracts or at second hand: a crystal's lowest limit in shear differed from the stress at an indenter's first pop-in by 38% (1.9 GPa) at the median of 22 crystals, and was the higher in 12, and the order was right in 83% of the pairs whose measurements differ by over 30%."], "members": [{"member": "wurtzite AlN", "note": "In r²SCAN the path becomes unstable at about 27.3% strain and 29.3 GPa, which is 96% of its highest stress, by a long elastic wave that runs along about (-0.9, 0, 0.5) in x, y and z and moves the atoms along (-0.4, 0, -0.9). Beyond that the crystal would leave this path. It may fail there, or turn into a less symmetric form that carries more, which wasn't followed.", "r2SCAN": 30.5, "PBEsol": 25.8, "RPBE": 27.2, "HSE06": 30.0}, {"member": "wurtzite ZnO", "note": "In r²SCAN the path becomes unstable at about 29.9% strain and 11.0 GPa, which is 96% of its highest stress, by a long elastic wave that runs along about (-0.9, 0.1, 0.5) in x, y and z and moves the atoms along (0.3, 0.2, 0.9). Beyond that the crystal would leave this path. It may fail there, or turn into a less symmetric form that carries more, which wasn't followed.", "r2SCAN": 11.5, "PBEsol": 11.1, "RPBE": 11.3, "HSE06": 13.4}, {"member": "wurtzite GaN", "note": "In r²SCAN the path becomes unstable at about 32.5% strain and 27.1 GPa, which is 96% of its highest stress, by a long elastic wave that runs along about (-0.9, 0, 0.4) in x, y and z and moves the atoms along (0.3, 0, 0.9). Beyond that the crystal would leave this path. It may fail there, or turn into a less symmetric form that carries more, which wasn't followed.", "r2SCAN": 28.3, "PBEsol": 25.7, "RPBE": 22.8, "HSE06": 29.6}], "agreement": {"margin": 0.2, "all methods": {"on_each_member's_sign": {"agree": 3, "disagree": 0}, "on_each_pair's_order": {"agree": 2, "disagree": 0, "too_close_to_tell": 1}}, "PBEsol against r2SCAN": {"on_each_member's_sign": {"agree": 3, "disagree": 0}, "on_each_pair's_order": {"agree": 2, "disagree": 0, "too_close_to_tell": 1}, "mean_difference": -2.57, "mean_absolute_difference_as_percent_of_the_mean_size": 11.0, "mean_absolute_difference_in_changes_between_members_as_percent_of_their_mean_size": 22.6}, "RPBE against r2SCAN": {"on_each_member's_sign": {"agree": 3, "disagree": 0}, "on_each_pair's_order": {"agree": 3, "disagree": 0}, "mean_difference": -3.0, "mean_absolute_difference_as_percent_of_the_mean_size": 12.8, "mean_absolute_difference_in_changes_between_members_as_percent_of_their_mean_size": 27.9}, "HSE06 against r2SCAN": {"on_each_member's_sign": {"agree": 3, "disagree": 0}, "on_each_pair's_order": {"agree": 3, "disagree": 0}, "mean_difference": 0.9, "mean_absolute_difference_as_percent_of_the_mean_size": 5.3, "mean_absolute_difference_in_changes_between_members_as_percent_of_their_mean_size": 12.6}}}, {"quantity": "the strain at the peak, in per cent", "methods_and_checks": ["The ideal strength is the first peak of the true stress against the engineering strain, along a path that keeps the cell's periodicity and the symmetry that the load leaves. It is an upper bound for a crystal with no defects, and real ones usually fail far below it. Each functional followed its own path in VASP 6.6.1 (a patched build), but any value of HSE06's is an estimate from a single point. On the cases calculated so far, the main method missed its check against published measurements, most of them taken from abstracts or at second hand: a crystal's lowest limit in shear differed from the stress at an indenter's first pop-in by 38% (1.9 GPa) at the median of 22 crystals, and was the higher in 12, and the order was right in 83% of the pairs whose measurements differ by over 30%."], "members": [{"member": "wurtzite AlN", "note": "In r²SCAN the path becomes unstable at about 27.3% strain and 29.3 GPa, which is 96% of its highest stress, by a long elastic wave that runs along about (-0.9, 0, 0.5) in x, y and z and moves the atoms along (-0.4, 0, -0.9). Beyond that the crystal would leave this path. It may fail there, or turn into a less symmetric form that carries more, which wasn't followed.", "r2SCAN": 31.5, "PBEsol": 29.3, "RPBE": 31.5}, {"member": "wurtzite ZnO", "note": "In r²SCAN the path becomes unstable at about 29.9% strain and 11.0 GPa, which is 96% of its highest stress, by a long elastic wave that runs along about (-0.9, 0.1, 0.5) in x, y and z and moves the atoms along (0.3, 0.2, 0.9). Beyond that the crystal would leave this path. It may fail there, or turn into a less symmetric form that carries more, which wasn't followed.", "r2SCAN": 32.6, "PBEsol": 33.2, "RPBE": 35.0}, {"member": "wurtzite GaN", "note": "In r²SCAN the path becomes unstable at about 32.5% strain and 27.1 GPa, which is 96% of its highest stress, by a long elastic wave that runs along about (-0.9, 0, 0.4) in x, y and z and moves the atoms along (0.3, 0, 0.9). Beyond that the crystal would leave this path. It may fail there, or turn into a less symmetric form that carries more, which wasn't followed.", "r2SCAN": 36.8, "PBEsol": 35.0, "RPBE": 32.4}], "agreement": {"margin": 2.0, "all methods": {"on_each_member's_sign": {"agree": 3, "disagree": 0}, "on_each_pair's_order": {"agree": 0, "disagree": 1, "too_close_to_tell": 2}}, "PBEsol against r2SCAN": {"on_each_member's_sign": {"agree": 3, "disagree": 0}, "on_each_pair's_order": {"agree": 1, "disagree": 0, "too_close_to_tell": 2}, "mean_difference": -1.13, "mean_absolute_difference_as_percent_of_the_mean_size": 4.6, "mean_absolute_difference_in_changes_between_members_as_percent_of_their_mean_size": 52.8}, "RPBE against r2SCAN": {"on_each_member's_sign": {"agree": 3, "disagree": 0}, "on_each_pair's_order": {"agree": 0, "disagree": 1, "too_close_to_tell": 2}, "mean_difference": -0.667, "mean_absolute_difference_as_percent_of_the_mean_size": 6.7, "mean_absolute_difference_in_changes_between_members_as_percent_of_their_mean_size": 128.3}}}]}